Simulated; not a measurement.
{"material": "F-43m CdS(110) on I4/mmm Bi₂O₂Se(103)", "family": "junctions of semiconductors and insulators", "design": {"substrate": "Bi2O2Se", "film": "CdS F-43m", "fit": 1}, "method": "One abrupt interface between two stoichiometric slabs in vacuum, at 0 K, with the film strained to the substrate. Indices are on the axes of each space group's standard setting. Each crystal was relaxed beforehand in r²SCAN+rVV10 in VASP. The learned potential PET-MAD ranked its faces and endings, and with D3 chose the arrangement, and but for magnetic metals and some other magnets set the film's thinning and inner displacements and each slab's far face, which DFT holds as they are. r²SCAN+rVV10 in our DFT code (PAW, 480 eV, dipole correction) relaxed up to 6 Å on each side of the interface, and the same atoms of each slab alone, for up to three pairs of endings. The values are those of the pair with the highest work of separation less the cost of its two cuts, which is the potential's less what the bare slabs gain in DFT. Band edges are those of the unstrained bulk crystals in HSE06, plus any spin–orbit shift, lined up by the atoms' potentials in each slab's middle, and followed to the interface along any field there. The spin–orbit shifts of Bi₂O₂Se are HSE06's own, on that build. They're how far the whole zone's edges move, against the mean potential, when the coupling is turned on. The spin–orbit shifts of CdS are from r²SCAN in VASP.", "check_against_measurements": {"summary": "The valence offsets were compared with published measurements on 103 pairs, whatever face was measured, and the conduction offsets on 40, many of them derived from measured gaps. They were 0.91 and 0.93 eV off (root mean square). Half of the valence offsets were within 0.38 eV, but 19 missed by over 1 eV, and the worst by 3.9 eV. Sorted afterwards, those with a face that is said to be made neutral by a partly filled plane, or with a warning of a field, did no better than predicting no change, and those with a gap of over 6 eV were about 1.2 eV off. The work and the dipole are unchecked. About a fifth of the library was added after this comparison: most of its magnets, ordered alloys and semimetals, every crystal of over 24 atoms, and those with Pr, Nd or a noble gas.", "properties": {"valence offset": {"bar": "missed, with a mean error in a change of 0.92 eV, against a bar of 0.35 and 1.76 for predicting no change", "least_change_taken_as_resolved": "0.95 eV"}, "conduction offset": {"bar": "missed, with a mean error in a change of 0.70 eV, against a bar of 0.35 and 1.42 for predicting no change", "least_change_taken_as_resolved": "0.95 eV"}}}, "known_limit": "Our DFT code often warns that a k-mesh, which is shifted off Γ, lacks the crystal's symmetry. For 107 bulk crystals with that warning, the HSE06 gaps were within 0.1 eV of VASP's. Its effect on the slabs is untested.", "warnings": ["Nothing tests how far the two crystals would react in time, or whether this interface could be grown. Other faces, endings or oxygen contents can give very different values."], "caution": "Some of these results are doubtful; see the notes after them.", "substrate": {"formula": "Bi2O2Se", "space_group": "I4/mmm", "lattice_lengths_A": [3.884, 3.884, 12.224], "face": "(103)", "cells_in_the_ending": 1, "outer_planes_before_relaxing": "O, BiSe at 0.6 Å, Bi at 0.9 Å, O at 1.4 Å", "on_the_relaxed_bare_face": "each element's outermost atom lies at a depth of 0.0 Å for O, 0.6 Å for Bi and 0.8 Å for Se", "hse06_gap_eV": 0.86, "r2scan_rvv10_gap_without_spin_orbit_coupling_eV": 0.85, "spin_orbit_coupling_included": true, "bare_ionisation_energy_eV": 5.47, "bare_electron_affinity_eV": 4.61}, "film": {"formula": "CdS", "space_group": "F-43m", "lattice_lengths_A": [5.862, 5.862, 5.862], "face": "(110)", "cells_in_the_ending": 1, "outer_planes_before_relaxing": "CdS, CdS at 2.1 Å", "on_the_relaxed_bare_face": "each element's outermost atom lies at a depth of 0.0 Å for S and 0.6 Å for Cd", "note": "The lattice lengths are the unstrained crystal's, and the bare levels the strained film's.", "hse06_gap_eV": 2.11, "r2scan_rvv10_gap_without_spin_orbit_coupling_eV": 1.5, "spin_orbit_coupling_included": true, "bare_ionisation_energy_eV": 6.67, "bare_electron_affinity_eV": 4.56}, "fit": "4 cells of CdS(110) on 3 of Bi₂O₂Se(103), with [1-11] along [3-3-1], in 98.4 Å² and 208 atoms; the film is strained by +1.9% and −0.6% in the plane and −0.4% along its normal", "values": {"valence_offset_eV": -0.68, "conduction_offset_eV": 0.58, "work_of_separation_J_per_m2": 0.73, "shortest_distance_across_A": 2.24, "interface_dipole_eV": 0.52, "alignment": "straddling (type I), with the lower conduction edge in Bi₂O₂Se and the higher valence edge in Bi₂O₂Se"}, "standard_errors": {}, "definitions": {"valence_offset_eV": "The film's valence edge less the substrate's.", "conduction_offset_eV": "The film's conduction edge less the substrate's.", "work_of_separation_J_per_m2": "The energy to part the interface into two relaxed slabs, with the film still strained.", "shortest_distance_across_A": "The shortest distance between an atom of the substrate and one of the film.", "interface_dipole_eV": "How far joining raises the film's levels against the substrate's, from where a common vacuum level puts them."}, "search": ["the learned potential PET-MAD, with D3's dispersion, relaxed 32 placings, and has a work of separation of 0.73 J/m² for this one", "Bi₂O₂Se ends, before relaxing and in one cell of its face, in O, BiSe at 0.6 Å, Bi at 0.9 Å, O at 1.4 Å", "CdS ends, before relaxing and in one cell of its face, in CdS, CdS at 2.1 Å"], "other_endings": [], "bonding": "shortest distance across 2.24 Å (Cd–O, the film's atom first); contacts within 1.17 times their covalent radii and 0.7 Å of both atoms' shortest: Cd–O 2.0 per nm² at 2.24–2.27 Å, Cd–Se 2.0 per nm² at 2.68 Å, S–Bi 4.1 per nm² at 2.75–2.94 Å", "structure": {"cell_A": [[-5.827, -8.444, 0.0], [5.827, -8.444, 0.0], [0.0, 0.0, 57.6]], "symbols": "O Bi Se Bi O O Bi Se Bi O O Bi Se Bi O O Bi Se Bi O O Bi Se Bi O O Bi Se Bi O O Bi Se Bi O O Bi Se Bi O O Bi Se Bi O O Bi Se Bi O O Bi Se Bi O O Bi Se Bi O O Bi Se Bi O O Bi Se Bi O O Bi Se Bi O O Bi Se Bi O O Bi Se Bi O O Bi Se Bi O O Bi Se Bi O O Bi Se Bi O O Bi Se Bi O O Bi Se Bi O O Bi Se Bi O O Bi Se Bi O Cd S Cd S Cd S Cd S Cd S Cd S Cd S Cd S Cd S Cd S Cd S Cd S Cd S Cd S Cd S Cd S Cd S Cd S Cd S Cd S Cd S Cd S Cd S Cd S Cd S Cd S Cd S Cd S Cd S Cd S Cd S Cd S Cd S Cd S Cd S Cd S Cd S Cd S Cd S Cd S Cd S Cd S Cd S Cd S", "substrate_atoms": 120, "positions_from_the_learned_potential_A": [[-0.03, -1.76, 6.94], [-0.02, -4.0, 7.47], [-1.95, -6.45, 7.73], [3.8, -9.37, 7.77], [-1.96, -3.07, 8.28], [-0.01, -4.31, 9.66], [-0.0, -6.6, 10.07], [0.03, -0.81, 10.3], [-1.95, -3.46, 10.62], [-1.95, -5.65, 11.09], [-0.0, -7.04, 12.45], [3.88, -9.29, 12.99], [-0.0, -3.49, 13.15], [-1.94, -6.13, 13.32], [-1.94, -8.38, 13.86], [3.88, -9.72, 15.26], [-1.94, -3.53, 15.8], [-0.0, -6.17, 15.96], [-0.0, -0.36, 16.13], [-0.0, -2.62, 16.67], [-1.94, -3.96, 18.07], [-1.94, -6.21, 18.61], [3.88, -8.85, 18.78], [-0.0, -3.04, 18.94], [-0.0, -5.3, 19.48], [-1.94, -6.64, 20.88], [-0.0, -0.44, 21.42], [-1.94, -3.08, 21.59], [-0.0, -5.72, 21.75], [-0.0, -7.98, 22.29], [-0.03, -0.87, 23.66], [-0.06, -3.22, 24.24], [-1.88, -5.78, 24.48], [0.03, -8.38, 24.54], [3.87, -10.67, 25.13], [-0.04, -3.54, 26.52], [-0.25, -5.92, 27.51], [-1.94, -8.38, 27.52], [3.84, -11.13, 27.35], [-1.9, -4.74, 28.28], [-1.97, -10.2, 6.94], [-1.97, -12.44, 7.47], [1.93, -6.45, 7.73], [-3.96, -9.37, 7.77], [1.92, -3.07, 8.28], [-1.95, -12.75, 9.66], [3.88, -6.6, 10.07], [-1.92, -9.25, 10.3], [1.93, -3.46, 10.62], [1.93, -5.65, 11.09], [3.88, -7.04, 12.45], [-3.88, -9.29, 12.99], [-1.94, -11.93, 13.15], [1.94, -6.13, 13.32], [1.94, -8.38, 13.86], [-3.88, -9.72, 15.26], [1.94, -3.53, 15.8], [3.88, -6.17, 15.96], [-1.94, -8.81, 16.13], [-1.94, -11.06, 16.67], [1.94, -3.96, 18.07], [1.94, -6.21, 18.61], [-3.88, -8.85, 18.78], [-1.94, -11.49, 18.94], [-1.94, -13.74, 19.48], [1.94, -6.64, 20.88], [-1.94, -8.89, 21.42], [1.94, -3.08, 21.59], [3.88, -5.72, 21.75], [3.88, -7.98, 22.29], [-1.92, -9.29, 23.7], [-1.95, -11.5, 24.12], [1.96, -5.76, 24.36], [3.89, -8.42, 24.59], [-3.93, -10.65, 24.98], [-2.01, -11.93, 26.34], [3.68, -5.64, 26.81], [2.0, -8.49, 27.12], [-3.99, -11.04, 27.24], [2.08, -4.74, 27.97], [1.91, -10.2, 6.94], [1.92, -12.44, 7.47], [-0.01, -14.9, 7.73], [-0.08, -9.37, 7.77], [-0.02, -11.51, 8.28], [1.93, -12.75, 9.66], [-3.89, -6.6, 10.07], [1.97, -9.25, 10.3], [-0.01, -11.91, 10.62], [-0.01, -14.09, 11.09], [-3.88, -7.04, 12.45], [-0.0, -9.29, 12.99], [1.94, -11.93, 13.15], [-0.0, -14.57, 13.32], [-0.0, -16.82, 13.86], [-0.0, -9.72, 15.26], [-0.0, -11.97, 15.8], [-3.88, -6.17, 15.96], [1.94, -8.81, 16.13], [1.94, -11.06, 16.67], [-0.0, -12.4, 18.07], [-0.0, -14.65, 18.61], [-0.0, -8.85, 18.78], [1.94, -11.49, 18.94], [1.94, -13.74, 19.48], [-0.0, -15.08, 20.88], [1.94, -8.89, 21.42], [-0.0, -11.53, 21.59], [-3.88, -5.72, 21.75], [-3.88, -7.98, 22.29], [1.93, -9.33, 23.68], [1.91, -11.61, 24.29], [0.05, -14.21, 24.4], [-3.97, -8.39, 24.56], [0.0, -10.65, 25.07], [1.93, -11.97, 26.57], [1.45, -14.52, 27.32], [5.81, -8.44, 27.02], [0.01, -11.11, 27.35], [-0.27, -13.29, 27.8], [2.08, -8.69, 50.04], [0.97, -6.58, 50.66], [-0.43, -6.58, 48.57], [-1.84, -8.69, 48.42], [2.48, -8.7, 46.36], [1.05, -6.59, 46.45], [-0.39, -6.59, 44.36], [-1.82, -8.7, 44.35], [2.52, -8.7, 42.29], [1.09, -6.59, 42.29], [-0.39, -6.59, 40.22], [-1.82, -8.7, 40.22], [2.52, -8.7, 38.16], [1.09, -6.59, 38.16], [-0.39, -6.59, 36.09], [-1.82, -8.7, 36.09], [2.57, -8.71, 33.99], [1.17, -6.59, 34.1], [-0.52, -6.66, 32.26], [-1.78, -8.83, 32.05], [2.17, -8.62, 29.8], [0.65, -6.58, 30.03], [2.08, -4.46, 50.04], [0.97, -2.35, 50.66], [-0.43, -2.36, 48.57], [-1.84, -4.47, 48.42], [2.48, -4.48, 46.36], [1.05, -2.36, 46.45], [-0.39, -2.37, 44.36], [-1.82, -4.48, 44.35], [2.52, -4.48, 42.29], [1.09, -2.37, 42.29], [-0.39, -2.37, 40.22], [-1.82, -4.48, 40.22], [2.52, -4.48, 38.16], [1.09, -2.37, 38.16], [-0.39, -2.37, 36.09], [-1.82, -4.48, 36.09], [2.54, -4.44, 34.02], [1.08, -2.35, 34.04], [-0.44, -2.18, 32.01], [-1.67, -4.41, 32.28], [2.11, -4.54, 30.24], [1.05, -2.26, 30.0], [-3.75, -8.69, 50.04], [0.97, -15.02, 50.66], [-0.43, -15.02, 48.57], [3.98, -8.69, 48.42], [-3.35, -8.7, 46.36], [1.05, -15.03, 46.45], [-0.39, -15.04, 44.36], [4.01, -8.7, 44.35], [-3.31, -8.7, 42.29], [1.09, -15.04, 42.29], [-0.39, -15.04, 40.22], [4.01, -8.7, 40.22], [-3.31, -8.7, 38.16], [1.09, -15.04, 38.16], [-0.39, -15.04, 36.09], [4.01, -8.7, 36.09], [-3.33, -8.7, 34.06], [1.03, -15.06, 33.96], [-0.42, -15.04, 31.84], [3.86, -8.61, 31.77], [-3.1, -8.75, 29.91], [-4.47, -6.61, 29.99], [2.08, -12.91, 50.04], [0.97, -10.8, 50.66], [-0.43, -10.8, 48.57], [-1.84, -12.91, 48.42], [2.48, -12.92, 46.36], [1.05, -10.81, 46.45], [-0.39, -10.81, 44.36], [-1.82, -12.92, 44.35], [2.52, -12.92, 42.29], [1.09, -10.81, 42.29], [-0.39, -10.81, 40.22], [-1.82, -12.92, 40.22], [2.52, -12.92, 38.16], [1.09, -10.81, 38.16], [-0.39, -10.81, 36.09], [-1.82, -12.92, 36.09], [2.42, -12.94, 34.12], [1.09, -10.8, 34.04], [-0.31, -10.91, 31.93], [-1.85, -12.95, 31.9], [-3.0, -4.59, 30.24], [1.29, -11.01, 29.97]], "relaxed_positions_A": [[-0.03, -1.76, 6.94], [-0.02, -4.0, 7.47], [-1.95, -6.45, 7.73], [3.8, -9.37, 7.77], [-1.96, -3.07, 8.28], [-0.01, -4.31, 9.66], [-0.0, -6.6, 10.07], [0.03, -0.81, 10.3], [-1.95, -3.46, 10.62], [-1.95, -5.65, 11.09], [0.0, -7.04, 12.45], [3.88, -9.29, 12.99], [0.0, -3.49, 13.15], [-1.94, -6.13, 13.32], [-1.94, -8.38, 13.86], [3.88, -9.72, 15.26], [-1.94, -3.53, 15.8], [0.0, -6.17, 15.96], [0.0, -0.36, 16.13], [0.0, -2.62, 16.67], [-1.94, -3.96, 18.07], [-1.94, -6.21, 18.61], [3.88, -8.85, 18.78], [0.0, -3.04, 18.94], [0.0, -5.3, 19.48], [-1.94, -6.64, 20.88], [0.0, -0.44, 21.42], [-1.94, -3.08, 21.59], [0.0, -5.72, 21.75], [0.0, -7.98, 22.29], [-0.03, -0.87, 23.66], [-0.06, -3.2, 24.25], [-1.86, -5.79, 24.52], [0.03, -8.37, 24.53], [3.87, -10.68, 25.14], [-0.04, -3.53, 26.53], [-0.28, -5.91, 27.49], [-1.95, -8.39, 27.52], [3.83, -11.1, 27.36], [-1.89, -4.74, 28.28], [-1.97, -10.2, 6.94], [-1.97, -12.44, 7.47], [1.93, -6.45, 7.73], [-3.96, -9.37, 7.77], [1.92, -3.07, 8.28], [-1.95, -12.75, 9.66], [3.88, -6.6, 10.07], [-1.92, -9.25, 10.3], [1.93, -3.46, 10.62], [1.93, -5.65, 11.09], [3.88, -7.04, 12.45], [-3.88, -9.29, 12.99], [-1.94, -11.93, 13.15], [1.94, -6.13, 13.32], [1.94, -8.38, 13.86], [-3.88, -9.72, 15.26], [1.94, -3.53, 15.8], [3.88, -6.17, 15.96], [-1.94, -8.81, 16.13], [-1.94, -11.06, 16.67], [1.94, -3.96, 18.07], [1.94, -6.21, 18.61], [-3.88, -8.85, 18.78], [-1.94, -11.49, 18.94], [-1.94, -13.74, 19.48], [1.94, -6.64, 20.88], [-1.94, -8.89, 21.42], [1.94, -3.08, 21.59], [3.88, -5.72, 21.75], [3.88, -7.98, 22.29], [-1.92, -9.3, 23.7], [-1.96, -11.5, 24.14], [1.95, -5.77, 24.38], [3.9, -8.42, 24.58], [-3.93, -10.65, 24.98], [-2.03, -11.94, 26.34], [3.66, -5.63, 26.83], [1.99, -8.53, 27.14], [-3.99, -11.03, 27.24], [2.07, -4.73, 27.98], [1.91, -10.2, 6.94], [1.92, -12.44, 7.47], [-0.01, -14.9, 7.73], [-0.08, -9.37, 7.77], [-0.02, -11.51, 8.28], [1.93, -12.75, 9.66], [-3.89, -6.6, 10.07], [1.97, -9.25, 10.3], [-0.01, -11.91, 10.62], [-0.01, -14.09, 11.09], [-3.88, -7.04, 12.45], [0.0, -9.29, 12.99], [1.94, -11.93, 13.15], [0.0, -14.57, 13.32], [0.0, -16.82, 13.86], [0.0, -9.72, 15.26], [0.0, -11.97, 15.8], [-3.88, -6.17, 15.96], [1.94, -8.81, 16.13], [1.94, -11.06, 16.67], [0.0, -12.4, 18.07], [0.0, -14.65, 18.61], [0.0, -8.85, 18.78], [1.94, -11.49, 18.94], [1.94, -13.74, 19.48], [0.0, -15.08, 20.88], [1.94, -8.89, 21.42], [0.0, -11.53, 21.59], [-3.88, -5.72, 21.75], [-3.88, -7.98, 22.29], [1.93, -9.33, 23.68], [1.89, -11.59, 24.3], [0.06, -14.21, 24.43], [-3.97, -8.39, 24.55], [-0.0, -10.66, 25.08], [1.93, -11.96, 26.58], [1.42, -14.49, 27.32], [5.81, -8.45, 27.04], [0.01, -11.08, 27.36], [-0.28, -13.29, 27.82], [2.07, -8.68, 50.06], [0.96, -6.57, 50.68], [-0.44, -6.58, 48.59], [-1.85, -8.69, 48.44], [2.47, -8.69, 46.38], [1.04, -6.58, 46.46], [-0.4, -6.59, 44.37], [-1.83, -8.7, 44.37], [2.51, -8.7, 42.31], [1.08, -6.59, 42.31], [-0.4, -6.59, 40.24], [-1.83, -8.7, 40.24], [2.51, -8.7, 38.18], [1.08, -6.59, 38.18], [-0.4, -6.59, 36.11], [-1.83, -8.7, 36.11], [2.57, -8.71, 34.0], [1.17, -6.59, 34.12], [-0.53, -6.68, 32.27], [-1.79, -8.84, 32.05], [2.16, -8.61, 29.81], [0.64, -6.58, 30.04], [2.07, -4.46, 50.06], [0.96, -2.35, 50.68], [-0.44, -2.35, 48.59], [-1.85, -4.47, 48.44], [2.47, -4.47, 46.38], [1.04, -2.36, 46.46], [-0.4, -2.37, 44.37], [-1.83, -4.48, 44.37], [2.51, -4.48, 42.31], [1.08, -2.37, 42.31], [-0.4, -2.37, 40.24], [-1.83, -4.48, 40.24], [2.51, -4.48, 38.18], [1.08, -2.37, 38.18], [-0.4, -2.37, 36.11], [-1.83, -4.48, 36.11], [2.54, -4.45, 34.03], [1.08, -2.35, 34.07], [-0.44, -2.17, 32.04], [-1.65, -4.41, 32.31], [2.09, -4.53, 30.25], [1.03, -2.26, 30.01], [-3.76, -8.68, 50.06], [0.96, -15.02, 50.68], [-0.44, -15.02, 48.59], [3.97, -8.69, 48.44], [-3.36, -8.69, 46.38], [1.04, -15.03, 46.46], [-0.4, -15.03, 44.37], [4.0, -8.7, 44.37], [-3.32, -8.7, 42.31], [1.08, -15.03, 42.31], [-0.4, -15.03, 40.24], [4.0, -8.7, 40.24], [-3.32, -8.7, 38.18], [1.08, -15.03, 38.18], [-0.4, -15.03, 36.11], [4.0, -8.7, 36.11], [-3.33, -8.7, 34.07], [1.03, -15.06, 33.98], [-0.41, -15.04, 31.85], [3.86, -8.6, 31.78], [-3.12, -8.74, 29.9], [-4.46, -6.59, 30.01], [2.07, -12.91, 50.06], [0.96, -10.8, 50.68], [-0.44, -10.8, 48.59], [-1.85, -12.91, 48.44], [2.47, -12.92, 46.38], [1.04, -10.81, 46.46], [-0.4, -10.81, 44.37], [-1.83, -12.92, 44.37], [2.51, -12.92, 42.31], [1.08, -10.81, 42.31], [-0.4, -10.81, 40.24], [-1.83, -12.92, 40.24], [2.51, -12.92, 38.18], [1.08, -10.81, 38.18], [-0.4, -10.81, 36.11], [-1.83, -12.92, 36.11], [2.42, -12.94, 34.13], [1.08, -10.8, 34.06], [-0.31, -10.91, 31.93], [-1.85, -12.95, 31.91], [-2.97, -4.59, 30.25], [1.32, -11.01, 29.99]], "largest_force_eV_per_A": 0.042}, "notes_on_the_results": {"warnings": ["The comparison with measurements had no search of the whole zone, and took every spin–orbit shift from r²SCAN, so it doesn't test how the edges of Bi₂O₂Se are found here."]}, "run_times": ["structure search with the learned potential PET-MAD and D3 (208 atoms): 509 s on 16 vCPUs (AMD EPYC).", "r²SCAN+rVV10 potentials and edges of a bulk crystal in our DFT code, 2 runs (2 to 5 atoms): 5 to 13 s each on 16 vCPUs (AMD EPYC, Intel Xeon).", "HSE06 band edges of a bulk crystal in our DFT code, 2 runs (2 to 5 atoms): 6 to 7 s each on 16 vCPUs (AMD EPYC, Intel Xeon).", "r²SCAN+rVV10 relaxation of a slab in our DFT code, 3 runs (88 to 208 atoms): 70 to 1,125 s each on 16 vCPUs (Intel Xeon).", "r²SCAN+rVV10 single point of a slab in our DFT code, 3 runs (88 to 208 atoms): 62 to 452 s each on 16 vCPUs (AMD EPYC, Intel Xeon).", "HSE06 band edges of Bi₂O₂Se, at listed points and over the zone, in our DFT code (5 atoms): 14 s on 16 vCPUs (AMD EPYC).", "HSE06 band edges of Bi₂O₂Se over the zone, without and with spin–orbit coupling, each started from r²SCAN, in our DFT code (5 atoms): 34 s on 16 vCPUs (Intel Xeon).", "HSE06 band edges of CdS, at listed points and over the zone, in our DFT code (2 atoms): 10 s on 16 vCPUs (AMD EPYC)."]}